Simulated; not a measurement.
{"material": "P6₃/mmc NbSe₂(0001) on Cmce Bi₂TeO₆(110)", "family": "metals on semiconductors and insulators", "design": {"substrate": "Bi2TeO6", "film": "NbSe2", "fit": 1}, "method": "One abrupt interface between two stoichiometric slabs in vacuum, at 0 K, with the film strained to the substrate. Indices are on the axes of each space group's standard setting. Each crystal was relaxed beforehand in r²SCAN+rVV10 in VASP. The learned potential PET-MAD ranked its faces and endings, and with D3 chose the arrangement, and but for magnetic metals and some other magnets set the film's thinning and inner displacements and each slab's far face, which DFT holds as they are. r²SCAN+rVV10 in our DFT code (PAW, 480 eV, dipole correction) relaxed up to 6 Å on each side of the interface, and the same atoms of each slab alone, for up to three pairs of endings. The values are those of the pair with the highest work of separation less the cost of its two cuts, which is the potential's less what the bare slabs gain in DFT. Band edges are those of the unstrained bulk crystals in HSE06, plus any spin–orbit shift from r²SCAN in VASP, lined up by the atoms' potentials in each slab's middle, and followed to the interface along any field there.", "check_against_measurements": {"summary": "The barriers were compared with published measurements on 249 pairs, whatever face was measured and with a pair's two barriers related by its measured gap, and were 0.45 eV off for electrons and 0.53 for holes (root mean square), with the largest misses on wide gaps. Their differences between two substrates under one metal beat predicting none, though for electrons only narrowly without the gaps of over 5 eV, but those between two metals on one substrate didn't: they were 0.44 eV off against 0.38, though 70% of those measured at 0.2 eV or more had the right sign. The works were compared with those of 62 pairs, mostly from liquid drops on ceramics or glass and then raised by 28% (the median by which the solid metals' calculated surface energies exceed their liquids' measured surface tensions), and were 0.76 J/m² too high on average, most of all on nitrides, SiC and diamond, and their differences were worse than predicting none (1.04 against 0.54 J/m²). The dipole is unchecked. Where two metals' barriers were calculated to differ by 0.65 eV or more, the measured difference was typically a third of that, so a ranking of metals is the calculation's, and may not hold in real contacts. The 25 electron barriers that were calculated at 0.6 eV or less, with 1.5 eV or more for holes, were 0.5 eV too low on average. About a fifth of the library was added after this comparison: most of its magnets, ordered alloys and semimetals, every crystal of over 24 atoms, and those with Pr, Nd or a noble gas. Eleven electron barriers with those metals, seven of them Cr's, were then 0.77 eV off, or 0.43 without Cr on BN, which was 2.2 eV too low. Three more were stopped unfinished.", "properties": {"electron barrier": {"bar": "missed, with an error in a change of substrate of 0.63 eV, against a bar of 0.40 and 1.31 for predicting no change", "least_change_taken_as_resolved": "0.65 eV"}, "hole barrier": {"bar": "missed, with an error in a change of substrate of 0.80 eV, against a bar of 0.40 and 1.71 for predicting no change", "least_change_taken_as_resolved": "0.8 eV"}}, "failed": {"a barrier's change between two metals on one substrate": "an error of 0.44 eV, against a bar of 0.40 and 0.38 for predicting no change", "work of separation": "an error in a change of 1.04 J/m², against a bar of 0.45 and 0.54 for predicting no change"}}, "known_limit": "Against measurements of liquid metals on crystals with a gap, this method's works of separation did worse than predicting no change. They are those of ideal, clean faces, and can be many times the measured ones, above all on diamond, SiC and nitrides. Our DFT code often warns that a k-mesh, which is shifted off Γ, lacks the crystal's symmetry. For 107 bulk crystals with that warning, the HSE06 gaps were within 0.1 eV of VASP's. Its effect on the slabs is untested.", "warnings": ["Nothing tests how far the two crystals would react in time, or whether this interface could be grown. Other faces, endings or oxygen contents can give very different values."], "caution": "Some of these results are doubtful; see the notes after them.", "substrate": {"formula": "Bi2TeO6", "space_group": "Cmce", "lattice_lengths_A": [5.362, 16.491, 5.373], "face": "(110)", "cells_in_the_ending": 1, "outer_planes_before_relaxing": "BiO, O at 0.6 Å, TeO₂ at 1.1 Å, O at 1.7 Å (the cut goes through a plane of BiO₂, and leaves it partly filled, with BiO)", "on_the_relaxed_bare_face": "each element's outermost atom lies at a depth of 0.0 Å for O, 1.0 Å for Bi and 1.6 Å for Te", "hse06_gap_eV": 2.97, "r2scan_rvv10_gap_without_spin_orbit_coupling_eV": 2.15, "spin_orbit_coupling_included": true, "bare_ionisation_energy_eV": 7.63, "bare_electron_affinity_eV": 4.66}, "film": {"formula": "NbSe2", "space_group": "P6_3/mmc", "lattice_lengths_A": [3.467, 3.467, 12.687], "face": "(0001)", "cells_in_the_ending": 1, "outer_planes_before_relaxing": "Se, Nb at 1.7 Å", "on_the_relaxed_bare_face": "each element's outermost atom lies at a depth of 0.0 Å for Se and 1.7 Å for Nb", "note": "The lattice lengths are the unstrained crystal's, and the bare levels the strained film's.", "bare_work_function_eV": 5.75}, "fit": "9 cells of NbSe₂(0001) on 2 of Bi₂TeO₆(110), with [11-20] along [1-12], in 93.2 Å² and 198 atoms; the film is strained by +3.3% and −3.7% in the plane and +0.5% along its normal", "values": {"electron_barrier_eV": 1.55, "hole_barrier_eV": 1.42, "work_of_separation_J_per_m2": 0.37, "shortest_distance_across_A": 2.84, "interface_dipole_eV": -0.45}, "standard_errors": {}, "definitions": {"electron_barrier_eV": "The substrate's conduction edge less the Fermi level.", "hole_barrier_eV": "The Fermi level less the substrate's valence edge.", "work_of_separation_J_per_m2": "The energy to part the interface into two relaxed slabs, with the film still strained.", "shortest_distance_across_A": "The shortest distance between an atom of the substrate and one of the film.", "interface_dipole_eV": "How far joining raises the film's levels against the substrate's, from where a common vacuum level puts them."}, "search": ["the learned potential PET-MAD, with D3's dispersion, relaxed 48 placings of 3 pairs of endings, and has a work of separation of 0.42 J/m² for this one", "Bi₂TeO₆ ends, before relaxing and in one cell of its face, in BiO, O at 0.6 Å, TeO₂ at 1.1 Å, O at 1.7 Å (the cut goes through a plane of BiO₂, and leaves it partly filled, with BiO)", "NbSe₂ ends, before relaxing and in one cell of its face, in Se, Nb at 1.7 Å"], "other_endings": ["in the same DFT with Bi₂TeO₆ ending in O, Bi at 0.5 Å, O at 0.8 Å, TeO₂ at 1.4 Å (the cut goes through a plane of BiO₂, and leaves it partly filled, with O), which ranks 0.05 J/m² behind: electron barrier 1.57 eV, hole barrier 1.40 eV, dipole +0.05 eV and work of separation 0.33 J/m², with a bare ionisation energy of 7.10 eV for Bi₂TeO₆ and Se–O nearest across (its joined cell's furthest atom, of O, moved 1.16 Å)", "in the same DFT with Bi₂TeO₆ ending in Bi, O at 0.5 Å, O at 1.1 Å, TeO₂ at 1.7 Å (the cut goes through a plane of BiO₂, and leaves it partly filled, with O), which ranks 0.18 J/m² behind: electron barrier 1.99 eV, hole barrier 0.98 eV, dipole +0.11 eV and work of separation 0.26 J/m², with a bare ionisation energy of 6.62 eV for Bi₂TeO₆ and Se–O nearest across (its joined cell's furthest atom, of O, moved 1.48 Å; less sure, for a rearranged joined cell and a rearranged bare slab)"], "bonding": "shortest distance across 2.84 Å (Se–O, the film's atom first); contacts within 1.17 times their covalent radii and 0.7 Å of both atoms' shortest: none", "structure": {"cell_A": [[5.373, 8.67, 0.0], [-5.373, 8.67, 0.0], [0.0, 0.0, 46.08]], "symbols": "O Bi O O Te O O Bi O O Bi O O Te O O Bi O O Bi O O Te O O Bi O O Bi O O Te O O Bi O O Bi O O Te O O Bi O O Bi O O Te O O Bi O O Bi O O Te O O Bi O O Bi O O Te O O Bi O O Bi O O Te O O Bi O O Bi O O Te O O Bi O O Bi O O Te O O Bi O O Bi O O Te O O Bi O O Bi O O Te O O Bi O O Bi O O Te O O Bi O O Bi O O Te O O Bi O O Bi O O Te O O Bi O Se Nb Se Se Nb Se Se Nb Se Se Nb Se Se Nb Se Se Nb Se Se Nb Se Se Nb Se Se Nb Se Se Nb Se Se Nb Se Se Nb Se Se Nb Se Se Nb Se Se Nb Se Se Nb Se Se Nb Se Se Nb Se", "substrate_atoms": 144, "positions_from_the_learned_potential_A": [[-3.3, 10.93, 6.89], [0.2, 5.5, 7.89], [2.38, 4.64, 8.24], [4.2, 7.06, 8.46], [-2.69, 11.44, 8.51], [1.41, 7.13, 8.37], [-2.27, 9.74, 9.22], [-0.01, 8.72, 9.22], [-0.92, 12.05, 9.13], [1.54, 2.81, 10.06], [2.73, 6.43, 9.98], [0.32, 5.34, 10.18], [4.08, 8.05, 10.95], [-0.01, 3.63, 10.94], [1.33, 8.02, 10.93], [-0.41, 10.58, 11.52], [-2.61, 9.64, 11.75], [-1.53, 13.1, 11.86], [1.14, 3.81, 12.47], [0.07, 7.27, 12.64], [2.29, 6.26, 12.94], [-1.34, 8.88, 13.49], [2.69, 4.53, 13.5], [-4.03, 8.84, 13.51], [-2.29, 11.46, 14.06], [-0.05, 10.5, 14.38], [-1.34, 14.03, 14.64], [1.34, 4.52, 14.91], [2.63, 8.05, 15.17], [0.39, 7.09, 15.49], [-1.34, 9.71, 16.04], [-0.0, 5.35, 16.05], [-4.03, 9.67, 16.06], [-0.39, 12.29, 16.61], [-2.63, 11.33, 16.93], [-1.34, 14.86, 17.19], [1.34, 5.35, 17.46], [0.05, 0.21, 17.72], [2.29, 7.92, 18.04], [-1.34, 10.54, 18.59], [2.69, 6.18, 18.6], [-4.03, 10.5, 18.61], [-2.29, 13.12, 19.16], [-0.05, 12.16, 19.48], [4.03, 7.02, 19.74], [1.34, 6.18, 20.01], [-2.74, 9.71, 20.27], [-4.98, 8.74, 20.59], [-1.34, 11.37, 21.14], [-0.0, 7.01, 21.15], [1.34, 2.66, 21.15], [-0.39, 13.95, 21.71], [-2.58, 12.94, 22.07], [3.83, 7.74, 22.15], [1.19, 7.08, 22.74], [0.09, 1.92, 22.83], [-3.09, 9.64, 23.08], [-1.32, 12.16, 23.74], [2.68, 7.91, 23.69], [1.37, 3.47, 23.78], [3.1, 6.2, 24.42], [0.04, 13.74, 24.68], [-1.06, 8.64, 24.48], [1.64, 8.03, 25.36], [-2.68, 11.46, 25.54], [0.47, 1.78, 26.0], [-1.29, 13.09, 26.29], [5.22, 8.71, 26.2], [1.5, 4.47, 26.27], [-0.15, 15.53, 26.6], [2.85, 6.08, 26.77], [-1.42, 9.47, 27.23], [2.07, 10.93, 6.89], [0.2, 14.17, 7.89], [2.38, 13.31, 8.24], [-1.18, 7.06, 8.46], [2.68, 11.44, 8.51], [-3.96, 7.13, 8.37], [3.1, 9.74, 9.22], [-0.01, 0.05, 9.22], [-0.92, 3.38, 9.13], [1.54, 11.48, 10.06], [-2.65, 6.43, 9.98], [0.32, 14.01, 10.18], [-1.29, 8.05, 10.95], [-0.01, 12.3, 10.94], [-4.05, 8.02, 10.93], [-0.41, 1.91, 11.52], [2.76, 9.64, 11.75], [-1.53, 4.43, 11.86], [1.14, 12.48, 12.47], [0.07, 15.94, 12.64], [-3.08, 6.26, 12.94], [4.03, 8.88, 13.49], [-2.69, 4.53, 13.5], [1.34, 8.84, 13.51], [3.08, 11.46, 14.06], [-0.05, 1.83, 14.38], [-1.34, 5.36, 14.64], [1.34, 13.19, 14.91], [-2.74, 8.05, 15.17], [0.39, 15.76, 15.49], [4.03, 9.71, 16.04], [-0.0, 14.02, 16.05], [1.34, 9.67, 16.06], [-0.39, 3.62, 16.61], [2.74, 11.33, 16.93], [-1.34, 6.19, 17.19], [1.34, 14.02, 17.46], [0.05, 8.88, 17.72], [-3.08, 7.92, 18.04], [4.03, 10.54, 18.59], [-2.69, 6.18, 18.6], [1.34, 10.5, 18.61], [-2.29, 4.45, 19.16], [-0.05, 3.49, 19.48], [-1.34, 7.02, 19.74], [1.34, 14.85, 20.01], [2.63, 9.71, 20.27], [0.39, 8.74, 20.59], [-1.34, 2.7, 21.14], [0.0, 15.68, 21.15], [1.34, 11.33, 21.15], [-0.39, 5.28, 21.71], [-2.59, 4.29, 22.05], [-1.57, 7.73, 22.14], [-4.21, 7.07, 22.75], [0.11, 10.57, 22.86], [2.32, 9.64, 23.11], [-1.31, 3.54, 23.75], [-2.71, 7.91, 23.68], [1.41, 12.14, 23.74], [-2.32, 6.2, 24.42], [0.06, 5.11, 24.71], [4.34, 8.67, 24.51], [-3.7, 8.14, 25.37], [2.74, 11.5, 25.5], [0.55, 10.46, 25.62], [-1.28, 4.49, 26.32], [-0.11, 8.79, 26.13], [1.51, 13.12, 26.24], [-0.23, 7.01, 26.72], [-2.58, 6.1, 26.74], [3.78, 9.08, 27.27], [0.3, 14.83, 39.19], [3.89, 7.09, 37.52], [0.3, 14.83, 35.87], [0.29, 16.8, 32.93], [3.88, 7.2, 31.27], [0.34, 16.79, 29.63], [2.09, 11.94, 39.19], [0.3, 12.87, 37.52], [2.09, 11.94, 35.87], [2.1, 13.86, 32.94], [0.29, 12.92, 31.29], [2.1, 13.87, 29.67], [3.88, 9.05, 39.19], [2.09, 9.98, 37.52], [3.88, 9.05, 35.87], [3.89, 10.99, 32.94], [2.11, 10.08, 31.26], [3.89, 11.01, 29.6], [-3.28, 9.05, 39.19], [0.3, 1.31, 37.52], [-3.28, 9.05, 35.87], [-3.28, 10.99, 32.93], [0.3, 1.42, 31.26], [-3.27, 11.0, 29.58], [-1.49, 6.16, 39.19], [-3.28, 7.09, 37.52], [-1.49, 6.16, 35.87], [-1.48, 8.12, 32.96], [-3.27, 7.18, 31.33], [-1.5, 8.1, 29.68], [0.3, 3.27, 39.19], [-1.49, 4.2, 37.52], [0.3, 3.27, 35.87], [0.32, 5.21, 32.96], [-1.45, 4.27, 31.3], [0.31, 5.22, 29.61], [-1.49, 11.94, 39.19], [2.09, 4.2, 37.52], [-1.49, 11.94, 35.87], [-1.5, 13.89, 32.92], [2.08, 4.27, 31.27], [-1.48, 13.89, 29.63], [0.3, 9.05, 39.19], [-1.49, 9.98, 37.52], [0.3, 9.05, 35.87], [0.31, 10.98, 32.95], [-1.49, 10.09, 31.28], [0.3, 10.99, 29.6], [2.09, 6.16, 39.19], [0.3, 7.09, 37.52], [2.09, 6.16, 35.87], [2.1, 8.12, 32.93], [0.3, 7.16, 31.3], [2.08, 8.12, 29.61]], "relaxed_positions_A": [[-3.3, 10.93, 6.89], [0.2, 5.5, 7.89], [2.38, 4.64, 8.24], [4.2, 7.06, 8.46], [-2.69, 11.44, 8.51], [1.41, 7.13, 8.37], [-2.27, 9.74, 9.22], [-0.01, 8.72, 9.22], [-0.92, 12.05, 9.13], [1.54, 2.81, 10.06], [2.73, 6.43, 9.98], [0.32, 5.34, 10.18], [4.08, 8.05, 10.95], [-0.01, 3.63, 10.94], [1.33, 8.02, 10.93], [-0.41, 10.58, 11.52], [-2.61, 9.64, 11.75], [-1.53, 13.1, 11.86], [1.14, 3.81, 12.47], [0.07, 7.27, 12.64], [2.29, 6.26, 12.94], [-1.34, 8.88, 13.49], [2.69, 4.53, 13.5], [-4.03, 8.84, 13.51], [-2.29, 11.46, 14.06], [-0.05, 10.5, 14.38], [-1.34, 14.03, 14.64], [1.34, 4.52, 14.91], [2.63, 8.05, 15.17], [0.39, 7.09, 15.49], [-1.34, 9.71, 16.04], [0.0, 5.35, 16.05], [-4.03, 9.67, 16.06], [-0.39, 12.29, 16.61], [-2.63, 11.33, 16.93], [-1.34, 14.86, 17.19], [1.34, 5.35, 17.46], [0.05, 0.21, 17.72], [2.29, 7.92, 18.04], [-1.34, 10.54, 18.59], [2.69, 6.18, 18.6], [-4.03, 10.5, 18.61], [-2.29, 13.12, 19.16], [-0.05, 12.16, 19.48], [4.03, 7.02, 19.74], [1.34, 6.18, 20.01], [-2.74, 9.71, 20.27], [-4.98, 8.74, 20.59], [-1.34, 11.37, 21.14], [0.0, 7.01, 21.15], [1.34, 2.66, 21.15], [-0.39, 13.95, 21.71], [-2.59, 12.94, 22.05], [3.81, 7.71, 22.13], [1.18, 7.11, 22.73], [0.09, 1.92, 22.84], [-3.05, 9.64, 23.06], [-1.34, 12.16, 23.73], [2.68, 7.91, 23.67], [1.36, 3.48, 23.77], [3.06, 6.2, 24.41], [0.04, 13.75, 24.66], [-1.05, 8.59, 24.46], [1.66, 8.08, 25.33], [-2.68, 11.48, 25.51], [0.4, 1.8, 25.89], [-1.28, 13.1, 26.27], [5.23, 8.72, 26.14], [1.5, 4.49, 26.26], [-0.11, 15.56, 26.58], [2.86, 6.09, 26.73], [-1.4, 9.46, 27.19], [2.07, 10.93, 6.89], [0.2, 14.17, 7.89], [2.38, 13.31, 8.24], [-1.18, 7.06, 8.46], [2.68, 11.44, 8.51], [-3.96, 7.13, 8.37], [3.1, 9.74, 9.22], [-0.01, 0.05, 9.22], [-0.92, 3.38, 9.13], [1.54, 11.48, 10.06], [-2.65, 6.43, 9.98], [0.32, 14.01, 10.18], [-1.29, 8.05, 10.95], [-0.01, 12.3, 10.94], [-4.05, 8.02, 10.93], [-0.41, 1.91, 11.52], [2.76, 9.64, 11.75], [-1.53, 4.43, 11.86], [1.14, 12.48, 12.47], [0.07, 15.94, 12.64], [-3.08, 6.26, 12.94], [4.03, 8.88, 13.49], [-2.69, 4.53, 13.5], [1.34, 8.84, 13.51], [3.08, 11.46, 14.06], [-0.05, 1.83, 14.38], [-1.34, 5.36, 14.64], [1.34, 13.19, 14.91], [-2.74, 8.05, 15.17], [0.39, 15.76, 15.49], [4.03, 9.71, 16.04], [0.0, 14.02, 16.05], [1.34, 9.67, 16.06], [-0.39, 3.62, 16.61], [2.74, 11.33, 16.93], [-1.34, 6.19, 17.19], [1.34, 14.02, 17.46], [0.05, 8.88, 17.72], [-3.08, 7.92, 18.04], [4.03, 10.54, 18.59], [-2.69, 6.18, 18.6], [1.34, 10.5, 18.61], [-2.29, 4.45, 19.16], [-0.05, 3.49, 19.48], [-1.34, 7.02, 19.74], [1.34, 14.85, 20.01], [2.63, 9.71, 20.27], [0.39, 8.74, 20.59], [-1.34, 2.7, 21.14], [0.0, 15.68, 21.15], [1.34, 11.33, 21.15], [-0.39, 5.28, 21.71], [-2.6, 4.28, 22.04], [-1.58, 7.69, 22.13], [-4.22, 7.11, 22.74], [0.1, 10.57, 22.86], [2.34, 9.64, 23.1], [-1.33, 3.54, 23.74], [-2.71, 7.92, 23.67], [1.4, 12.15, 23.73], [-2.38, 6.21, 24.41], [0.05, 5.12, 24.71], [4.35, 8.62, 24.47], [-3.68, 8.21, 25.34], [2.72, 11.49, 25.48], [0.49, 10.46, 25.55], [-1.29, 4.49, 26.31], [-0.11, 8.79, 26.09], [1.49, 13.13, 26.22], [-0.21, 7.02, 26.68], [-2.6, 6.1, 26.71], [3.81, 9.07, 27.23], [0.31, 14.73, 39.31], [3.9, 6.99, 37.64], [0.31, 14.73, 36.0], [0.29, 16.8, 32.96], [3.86, 7.25, 31.29], [0.33, 16.79, 29.66], [2.11, 11.84, 39.31], [0.31, 12.77, 37.64], [2.11, 11.84, 36.0], [2.11, 13.89, 32.92], [0.28, 12.89, 31.31], [2.12, 13.89, 29.72], [3.9, 8.95, 39.31], [2.11, 9.88, 37.64], [3.9, 8.95, 36.0], [3.89, 10.98, 32.99], [2.12, 10.1, 31.29], [3.9, 10.99, 29.6], [-3.27, 8.95, 39.31], [0.31, 1.21, 37.64], [-3.27, 8.95, 36.0], [-3.27, 10.99, 32.99], [0.31, 1.47, 31.29], [-3.26, 10.97, 29.58], [-1.48, 6.06, 39.31], [-3.27, 6.99, 37.64], [-1.48, 6.06, 36.0], [-1.46, 8.13, 33.0], [-3.25, 7.24, 31.35], [-1.48, 8.1, 29.69], [0.31, 3.17, 39.31], [-1.48, 4.1, 37.64], [0.31, 3.17, 36.0], [0.33, 5.24, 32.96], [-1.4, 4.22, 31.31], [0.31, 5.25, 29.63], [-1.48, 11.84, 39.31], [2.11, 4.1, 37.64], [-1.48, 11.84, 36.0], [-1.51, 13.91, 32.9], [2.05, 4.21, 31.29], [-1.5, 13.9, 29.67], [0.31, 8.95, 39.31], [-1.48, 9.88, 37.64], [0.31, 8.95, 36.0], [0.31, 10.99, 32.98], [-1.5, 10.11, 31.31], [0.3, 10.99, 29.6], [2.11, 6.06, 39.31], [0.31, 6.99, 37.64], [2.11, 6.06, 36.0], [2.1, 8.14, 32.98], [0.32, 7.21, 31.32], [2.07, 8.14, 29.62]], "largest_force_eV_per_A": 0.058}, "notes_on_the_results": {"warnings": ["Bi₂TeO₆'s bare levels, and so the dipole, are those of its partly filled plane, and may be far from a real surface's. So may the line-up, where the crystals hardly bond."]}, "run_times": ["structure search with the learned potential PET-MAD and D3 (198 atoms): 1,390 s on 16 vCPUs (AMD EPYC).", "r²SCAN+rVV10 potentials and edges of a bulk crystal in our DFT code (18 atoms): 8 s on 16 vCPUs (AMD EPYC).", "HSE06 band edges of a bulk crystal in our DFT code (18 atoms): 26 s on 16 vCPUs (Intel Xeon).", "r²SCAN+rVV10 relaxation of a slab in our DFT code, 7 runs (54 to 198 atoms): 80 to 1,062 s each on 16 vCPUs (Intel Xeon).", "r²SCAN+rVV10 single point of a slab in our DFT code, 3 runs (198 atoms): 295 to 308 s each on 60 vCPUs (Intel Xeon).", "r²SCAN+rVV10 single point of a slab in our DFT code, 4 runs (54 to 144 atoms): 40 to 280 s each on 16 vCPUs (Intel Xeon)."]}